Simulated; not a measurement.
{"subject": "Diffusion of Ge in place of Si, with one Si vacancy, at charge 0, along the Σ7 (321)[-111] symmetric tilt boundary of Si (diamond)", "series": ["Vacancies, alone or with a guest, diffusing along the Σ7 (321)[-111] symmetric tilt boundary of Si (diamond), in which the moving element or its charge changes", "Diffusion of Ge in place of Si, with one Si vacancy, at charge 0, along grain boundaries of Si (diamond), in which the boundary changes"], "method": "Plane-wave PAW r²SCAN, at a cutoff of 360 eV, with no spin–orbit coupling, zero-point energy, tunnelling or entropy. The periodic cell has 252 sites and one defect, 12.2 Å from its images. Its size is fixed, as are the atoms at its second boundary, 15.3 Å away. The perfect crystal's cell has 216 sites, and meshes that are about as dense. A learned potential proposed the defect's forms and the hops between them, some of several atoms at once, within about 4.5 Å of the boundary. An optimiser of ours then relaxed on r²SCAN's forces the forms that might be lowest, and the forms and saddles of the lowest routes, aiming at 0.03 eV/Å, on 3 k-points and with a Gaussian smearing of 0.01 eV. Those runs had no spin. It passed by those of the host's hops that the potential, corrected by the case's DFT results, put about 0.3 eV or more under their route's top. For some lesser hop it found only a path that stays under the route's top, and no saddle. Each relaxed hop was traced from end to end, in steps that move no atom by more than about 0.7 Å, so a short one may have no points but its ends and its top. No frequencies were calculated. Each energy is a single point on 3 k-points, with a search for lower electronic states, extrapolated from a smearing of 0.01 eV. In the hybrids that search is the program's lighter one. The other methods are such single points on r²SCAN's deciding structures, on 3 k-points, scaled to their own volume of Si: HSE06 (300 eV, lengths × 0.999), DD-PBE0 (300 eV, lengths × 1.0024) and PBEsol (300 eV, lengths × 0.9978). Lengths, charges and moments are r²SCAN's. DD-PBE0 is a dielectric-dependent hybrid, whose share of exact exchange, 0.085, is one over r²SCAN's electronic permittivity of the host. Levels are means over the k-points, counted from the perfect crystal's valence edge. One with little share near the defect is the host's. A route is a chain of hops that carries Ge on without end, at least partly along the named direction, and its migration barrier is its highest point over that defect's lowest form. A guest and its vacancy or extra atom travel together, within about half the cell's width, so routes on which they part are left out. Each migration barrier counts from the lowest state in its own cell, so where the boundary binds the mover it can have a higher one than the crystal and still carry more.", "known_errors": "In random cases with a gap, a second search, twice as hard and on another potential, changed the easiest direction's value by 0.14 eV on average (10% of the mean value), and by over 0.1 eV in 2 of 12, and the other direction's by 0.05 eV on average (3% of the mean value), and by over 0.1 eV in 1 of 10. In tests, mostly of metals' grain boundaries, a new search in a cell of about twice the area changed the easiest direction's value by 0.15 eV on average (8% of the mean value), and by over 0.1 eV in 7 of 12, and the other direction's by 0.13 eV on average (6% of the mean value), and by over 0.1 eV in 3 of 11. One ordered boundary or interface at 0 K isn't a real one, which is more disordered and has many routes.", "lab_check": "Too few measurements could be compared to pass or fail our migration barriers in semiconductors. The mean error of r²SCAN was 1.39 eV for 5 activation energies of guests in polycrystalline Si, two of them of one guest (51% of their size, with 4 of ours too low). A dopant's measured one includes the cost of forming the defect that carries it, which a migration barrier doesn't. Counted instead from the dopant on its site, as we did only afterwards, As's two values are 30 and 33% too low.", "clean_boundary": {"method": "r²SCAN", "crystal": "diamond", "sigma": 7, "disorientation_deg": 38.21, "energy_J_m2": 0.729, "excess_volume_A": 0.06, "work_of_separation_J_m2": 2.62, "roomiest_hole_radius_A": 2.76, "roomiest_hole_radius_in_the_bulk_A": 2.36, "repeat_in_coincidence_cells": 1, "found_by": "A search of 673 trials on interatomic potentials, ranked by the learned PET-MAD, varied the grains' slide, the boundary's number of atoms and its repeat, at the crystal's composition. r²SCAN relaxed the lowest candidates, and this is the lowest of those that ended soundly, or the simplest that ties with it."}, "gap_of_the_perfect_crystal_eV": {"r²SCAN": 0.77, "HSE06": 1.13, "DD-PBE0": 0.99, "PBEsol": 0.47}, "in_the_perfect_crystal": [{"defect": "Ge in place of Si, with one Si vacancy", "searched": {"PET-MAD": {"starts": 21, "forms": 9, "paths": 45}, "r²SCAN": {"forms": 5, "paths": 3, "further_tops_looked_at": 11}}, "forms": [{"form": "A", "Ge": {"neighbours_A": {"Si": [2.4, 2.4, 2.53]}, "next_atom_beyond_those_A": 3.11, "Voronoi_volume_A3": 23.1, "from_the_nearest_Si_site_A": 0.4, "Bader_charge_e": -0.2}, "emptiest_Si_site_before_it_was_emptied": {"neighbours_A": {"Si": [2.36, 2.36, 2.36, 2.36]}, "next_atom_beyond_those_A": 3.85, "Voronoi_volume_A3": 20.2}, "nearest_atom_to_that_site_now_A": 2.07, "Ge_to_that_A": 2.07, "levels": {"r²SCAN": {"highest_filled": {"eV": -0.03, "share_near_the_defect": 0.26}, "lowest_empty": {"eV": 0.55, "share_near_the_defect": 0.47}}, "HSE06": {"highest_filled": {"eV": 0.01, "share_near_the_defect": 0.29}, "lowest_empty": {"eV": 0.88, "share_near_the_defect": 0.49}}}, "over_the_lowest_form_eV": {"r²SCAN": 0.0}}, {"form": "B", "Ge": {"neighbours_A": {"Si": [2.39, 2.39, 2.4, 2.4]}, "next_atom_beyond_those_A": 3.79, "Voronoi_volume_A3": 20.9, "from_the_nearest_Si_site_A": 0.06, "Bader_charge_e": -0.38}, "emptiest_Si_site_before_it_was_emptied": {"neighbours_A": {"Si": [2.36, 2.36, 2.36, 2.36]}, "next_atom_beyond_those_A": 3.85, "Voronoi_volume_A3": 20.2}, "nearest_atom_to_that_site_now_A": 2.09, "Ge_to_that_A": 4.46, "levels": {"r²SCAN": {"highest_filled": {"eV": -0.06, "share_near_the_defect": 0.22}, "lowest_empty": {"eV": 0.59, "share_near_the_defect": 0.42}}}, "over_the_lowest_form_eV": {"r²SCAN": 0.2}}, {"form": "C", "Ge": {"neighbours_A": {"Si": [2.38, 2.39, 2.4, 2.4]}, "next_atom_beyond_those_A": 3.73, "Voronoi_volume_A3": 20.8, "from_the_nearest_Si_site_A": 0.05, "Bader_charge_e": -0.38}, "emptiest_Si_site_before_it_was_emptied": {"neighbours_A": {"Si": [2.36, 2.36, 2.36, 2.36]}, "next_atom_beyond_those_A": 3.85, "Voronoi_volume_A3": 20.2}, "nearest_atom_to_that_site_now_A": 2.05, "Ge_to_that_A": 3.84, "levels": {"r²SCAN": {"highest_filled": {"eV": -0.05, "share_near_the_defect": 0.23}, "lowest_empty": {"eV": 0.58, "share_near_the_defect": 0.4}}}, "over_the_lowest_form_eV": {"r²SCAN": 0.21}}], "main_hops": [{"hop": 1, "between_forms": ["A", "A"], "atoms_that_move_A": [["Ge", 1.76]], "Ge_at_the_top": {"neighbours_A": {"Si": [2.75, 2.76, 2.76, 2.77, 2.78, 2.79]}, "next_atom_beyond_those_A": 4.02, "Voronoi_volume_A3": 21.4, "Bader_charge_e": -0.03, "moment_muB": 0.04}, "levels": {"r²SCAN": {"highest_filled": {"eV": 0.14, "share_near_the_defect": 0.34}, "lowest_empty": {"eV": 0.4, "share_near_the_defect": 0.46}, "cell_moment_muB": 2.0}}, "top_over_its_two_ends_eV": {"r²SCAN": [0.3, 0.3]}, "top_over_the_lowest_form_eV": {"r²SCAN": 0.3}}, {"hop": 2, "between_forms": ["C", "B"], "atoms_that_move_A": [["Si", 1.84]], "Si_at_the_top": {"neighbours_A": {"Si": [2.67, 2.68, 2.68, 2.72, 2.75, 2.75]}, "next_atom_beyond_those_A": 4.0, "Voronoi_volume_A3": 20.2, "Bader_charge_e": 0.09, "moment_muB": 0.07}, "levels": {"r²SCAN": {"highest_filled": {"eV": 0.07, "share_near_the_defect": 0.33}, "lowest_empty": {"eV": 0.25, "share_near_the_defect": 0.47}, "cell_moment_muB": 2.0}, "HSE06": {"highest_filled": {"eV": 0.1, "share_near_the_defect": 0.35}, "lowest_empty": {"eV": 0.51, "share_near_the_defect": 0.5}, "cell_moment_muB": 2.0}}, "top_over_its_two_ends_eV": {"r²SCAN": [0.31, 0.32]}, "top_over_the_lowest_form_eV": {"r²SCAN": 0.52}}], "lowest_route_in_any_direction": {"hops_in_a_repeat": 10, "repeat_A": 3.85, "highest_hop": 2, "migration_barrier_eV": {"r²SCAN": 0.52, "HSE06": 0.61, "DD-PBE0": 0.57, "PBEsol": 0.34}}}], "at_the_boundary": [{"defect": "Ge in place of Si, with one Si vacancy", "searched": {"PET-MAD": {"starts": 420, "forms": 356, "paths": 314}, "r²SCAN": {"forms": 41, "paths": 13, "further_tops_looked_at": 8}}, "forms": [{"form": "A", "Ge": {"height_A": 1.31, "neighbours_A": {"Si": [2.4, 2.5, 2.52, 2.54]}, "next_atom_beyond_those_A": 3.54, "Voronoi_volume_A3": 23.3, "from_the_nearest_Si_site_A": 0.35}, "emptiest_Si_site_before_it_was_emptied": {"height_A": 1.15, "neighbours_A": {"Si": [2.3, 2.32, 2.32, 2.4]}, "next_atom_beyond_those_A": 3.24, "Voronoi_volume_A3": 19.6}, "nearest_atom_to_that_site_now_A": 1.84, "Ge_to_that_A": 3.44, "levels": {"r²SCAN": {"highest_filled": {"eV": -0.24, "share_near_the_defect": 0.04}, "lowest_empty": {"eV": 1.01, "share_near_the_defect": 0.19}}, "HSE06": {"highest_filled": {"eV": -0.23, "share_near_the_defect": 0.04}, "lowest_empty": {"eV": 1.38, "share_near_the_defect": 0.18}}}, "over_the_lowest_form_eV": {"r²SCAN": 0.0}}, {"form": "B", "Ge": {"height_A": 1.73, "neighbours_A": {"Si": [2.41, 2.43, 2.58, 2.58]}, "next_atom_beyond_those_A": 3.67, "Voronoi_volume_A3": 22.5, "from_the_nearest_Si_site_A": 0.53}, "emptiest_Si_site_before_it_was_emptied": {"height_A": 1.15, "neighbours_A": {"Si": [2.3, 2.32, 2.32, 2.4]}, "next_atom_beyond_those_A": 3.24, "Voronoi_volume_A3": 19.6}, "nearest_atom_to_that_site_now_A": 1.87, "Ge_to_that_A": 2.01, "levels": {"r²SCAN": {"highest_filled": {"eV": -0.24, "share_near_the_defect": 0.04}, "lowest_empty": {"eV": 1.0, "share_near_the_defect": 0.21}}, "HSE06": {"highest_filled": {"eV": -0.23, "share_near_the_defect": 0.04}, "lowest_empty": {"eV": 1.37, "share_near_the_defect": 0.19}}}, "over_the_lowest_form_eV": {"r²SCAN": 0.02}}, {"form": "C", "Ge": {"height_A": 1.16, "neighbours_A": {"Si": [2.4, 2.41, 2.48, 2.54]}, "next_atom_beyond_those_A": 3.71, "Voronoi_volume_A3": 23.7, "from_the_nearest_Si_site_A": 0.08}, "emptiest_Si_site_before_it_was_emptied": {"height_A": 1.15, "neighbours_A": {"Si": [2.3, 2.32, 2.32, 2.4]}, "next_atom_beyond_those_A": 3.24, "Voronoi_volume_A3": 19.6}, "nearest_atom_to_that_site_now_A": 1.84, "Ge_to_that_A": 4.17, "levels": {"r²SCAN": {"highest_filled": {"eV": -0.24, "share_near_the_defect": 0.04}, "lowest_empty": {"eV": 1.01, "share_near_the_defect": 0.18}}}, "over_the_lowest_form_eV": {"r²SCAN": 0.06}}, {"form": "D", "Ge": {"height_A": 1.63, "neighbours_A": {"Si": [2.33, 2.35, 2.5, 2.71]}, "next_atom_beyond_those_A": 3.15, "Voronoi_volume_A3": 21.2, "from_the_nearest_Si_site_A": 0.5}, "emptiest_Si_site_before_it_was_emptied": {"height_A": 1.15, "neighbours_A": {"Si": [2.3, 2.32, 2.32, 2.4]}, "next_atom_beyond_those_A": 3.24, "Voronoi_volume_A3": 19.6}, "nearest_atom_to_that_site_now_A": 1.83, "Ge_to_that_A": 2.03, "levels": {"r²SCAN": {"highest_filled": {"eV": -0.24, "share_near_the_defect": 0.05}, "lowest_empty": {"eV": 1.0, "share_near_the_defect": 0.22}}}, "over_the_lowest_form_eV": {"r²SCAN": 0.11}}, {"form": "E", "Ge": {"height_A": 0.91, "neighbours_A": {"Si": [2.37, 2.37, 2.39, 2.41]}, "next_atom_beyond_those_A": 3.37, "Voronoi_volume_A3": 21.0, "from_the_nearest_Si_site_A": 0.36}, "emptiest_Si_site_before_it_was_emptied": {"height_A": 0.96, "neighbours_A": {"Si": [2.3, 2.31, 2.32, 2.33]}, "next_atom_beyond_those_A": 3.24, "Voronoi_volume_A3": 20.0}, "nearest_atom_to_that_site_now_A": 1.92, "Ge_to_that_A": 2.91, "levels": {"r²SCAN": {"highest_filled": {"eV": -0.24, "share_near_the_defect": 0.07}, "lowest_empty": {"eV": 0.81, "share_near_the_defect": 0.27}}}, "over_the_lowest_form_eV": {"r²SCAN": 0.96}}, {"form": "F", "Ge": {"height_A": 0.87, "neighbours_A": {"Si": [2.36, 2.4, 2.42, 2.43]}, "next_atom_beyond_those_A": 3.19, "Voronoi_volume_A3": 20.9, "from_the_nearest_Si_site_A": 0.32}, "emptiest_Si_site_before_it_was_emptied": {"height_A": 1.69, "neighbours_A": {"Si": [2.3, 2.32, 2.33, 2.38]}, "next_atom_beyond_those_A": 3.33, "Voronoi_volume_A3": 19.0}, "nearest_atom_to_that_site_now_A": 1.88, "Ge_to_that_A": 3.01, "levels": {"r²SCAN": {"highest_filled": {"eV": -0.23, "share_near_the_defect": 0.08}, "lowest_empty": {"eV": 0.71, "share_near_the_defect": 0.37}}}, "over_the_lowest_form_eV": {"r²SCAN": 1.56}}, {"form": "G", "Ge": {"height_A": 1.13, "neighbours_A": {"Si": [2.33, 2.34, 2.35, 2.42]}, "next_atom_beyond_those_A": 3.37, "Voronoi_volume_A3": 20.1, "from_the_nearest_Si_site_A": 0.06}, "emptiest_Si_site_before_it_was_emptied": {"height_A": 0.16, "neighbours_A": {"Si": [2.32, 2.32, 2.33, 2.34]}, "next_atom_beyond_those_A": 3.42, "Voronoi_volume_A3": 19.7}, "nearest_atom_to_that_site_now_A": 1.98, "Ge_to_that_A": 4.32, "levels": {"r²SCAN": {"highest_filled": {"eV": -0.21, "share_near_the_defect": 0.11}, "lowest_empty": {"eV": 0.7, "share_near_the_defect": 0.35}}}, "over_the_lowest_form_eV": {"r²SCAN": 2.23}}], "main_hops": [{"hop": 1, "between_forms": ["one that isn't listed", "one that isn't listed"], "atoms_that_move_A": [["Si", 2.36]], "Si_at_the_top": {"height_A": 2.27, "neighbours_A": {"Si": [2.47, 2.53, 2.6], "Ge": [2.54]}, "next_atom_beyond_those_A": 3.12, "Voronoi_volume_A3": 22.4, "moment_muB": 0.08}, "levels": {"r²SCAN": {"highest_filled": {"eV": -0.15, "share_near_the_defect": 0.3}, "lowest_empty": {"eV": 0.28, "share_near_the_defect": 0.4}}}, "top_over_the_lowest_form_eV": {"r²SCAN": 2.58}}, {"hop": 2, "between_forms": ["F", "D"], "atoms_that_move_A": [["Si", 2.46], ["Si", 2.01], ["Ge", 1.97], ["Si", 1.22]], "Ge_at_the_top": {"height_A": 1.18, "neighbours_A": {"Si": [2.36, 2.39, 2.45, 2.54]}, "next_atom_beyond_those_A": 3.19, "Voronoi_volume_A3": 20.8}, "levels": {"r²SCAN": {"highest_filled": {"eV": -0.19, "share_near_the_defect": 0.28}, "lowest_empty": {"eV": 0.35, "share_near_the_defect": 0.57}}}, "top_over_its_two_ends_eV": {"r²SCAN": [1.05, 2.5]}, "top_over_the_lowest_form_eV": {"r²SCAN": 2.61}}, {"hop": 3, "between_forms": ["one that isn't listed", "G"], "atoms_that_move_A": [["Si", 2.07], ["Si", 2.06], ["Si", 0.84]], "Si_at_the_top": {"height_A": 0.86, "neighbours_A": {"Si": [2.53, 2.53, 2.61, 2.62, 2.62, 2.83]}, "next_atom_beyond_those_A": 3.37, "Voronoi_volume_A3": 19.1}, "levels": {"r²SCAN": {"highest_filled": {"eV": -0.19, "share_near_the_defect": 0.3}, "lowest_empty": {"eV": 0.32, "share_near_the_defect": 0.59}}}, "top_over_the_lowest_form_eV": {"r²SCAN": 2.7}}, {"hop": 4, "between_forms": ["one that isn't listed", "one that isn't listed"], "atoms_that_move_A": [["Si", 2.15], ["Si", 1.71]], "Si_at_the_top": {"height_A": 0.78, "neighbours_A": {"Si": [2.39, 2.44, 2.6, 2.68, 2.77]}, "next_atom_beyond_those_A": 3.55, "Voronoi_volume_A3": 20.7}, "levels": {"r²SCAN": {"highest_filled": {"eV": 0.14, "share_near_the_defect": 0.49}, "lowest_empty": {"eV": 0.35, "share_near_the_defect": 0.51}}, "HSE06": {"highest_filled": {"eV": 0.23, "share_near_the_defect": 0.52}, "lowest_empty": {"eV": 0.67, "share_near_the_defect": 0.53}}}, "top_over_the_lowest_form_eV": {"r²SCAN": 2.74}}, {"hop": 5, "between_forms": ["G", "E"], "atoms_that_move_A": [["Si", 1.86]], "Si_at_the_top": {"height_A": 0.79, "neighbours_A": {"Si": [2.39, 2.43, 2.6, 2.68, 2.77]}, "next_atom_beyond_those_A": 3.57, "Voronoi_volume_A3": 20.6}, "levels": {"r²SCAN": {"highest_filled": {"eV": 0.14, "share_near_the_defect": 0.45}, "lowest_empty": {"eV": 0.34, "share_near_the_defect": 0.43}}, "HSE06": {"highest_filled": {"eV": 0.23, "share_near_the_defect": 0.48}, "lowest_empty": {"eV": 0.66, "share_near_the_defect": 0.45}}}, "top_over_its_two_ends_eV": {"r²SCAN": [0.56, 1.84]}, "top_over_the_lowest_form_eV": {"r²SCAN": 2.8}}], "lowest_route_along_[-111]": {"hops_in_a_repeat": 30, "repeat_A": {"[-111]": 3.14, "[1-45]": 5.88}, "highest_hop": 5, "migration_barrier_eV": {"r²SCAN": 2.8, "HSE06": 2.96, "DD-PBE0": 2.72, "PBEsol": 2.4}}, "lowest_route_along_[1-45]": {"hops_in_a_repeat": 30, "repeat_A": {"[-111]": 3.14, "[1-45]": 5.88}, "highest_hop": 5, "migration_barrier_eV": {"r²SCAN": 2.8, "HSE06": 2.96, "DD-PBE0": 2.72, "PBEsol": 2.4}}}], "result": {"in the perfect crystal": {"migration_barrier_eV": {"r²SCAN": 0.52, "HSE06": 0.61, "DD-PBE0": 0.57, "PBEsol": 0.34}}, "along [-111]": {"migration_barrier_eV": {"r²SCAN": 2.8, "HSE06": 2.96, "DD-PBE0": 2.72, "PBEsol": 2.4}}, "along [1-45]": {"migration_barrier_eV": {"r²SCAN": 2.8, "HSE06": 2.96, "DD-PBE0": 2.72, "PBEsol": 2.4}}, "segregation_energy_eV_negative_if_bound": {"r²SCAN": -3.05, "HSE06": -3.24, "DD-PBE0": -2.96, "PBEsol": -2.68}, "easiest_top_over_the_lowest_state_in_the_perfect_crystal_eV": {"r²SCAN": -0.25, "HSE06": -0.28, "DD-PBE0": -0.24, "PBEsol": -0.28}, "easiest_direction_less_the_perfect_crystal_eV": {"r²SCAN": 2.28, "HSE06": 2.35, "DD-PBE0": 2.15, "PBEsol": 2.06}, "agreement": "The methods agree on the sign. In r²SCAN, HSE06, DD-PBE0 and PBEsol the migration barrier is higher along the boundary. They span 0.29 eV, or 12% of the largest.", "with_the_segregation_energy_counted": {"about": "That difference plus the segregation energy is the change in the activation energy of the flux that this defect carries, while it's dilute and in equilibrium with the perfect crystal. A strongly bound one soon fills its sites, and then gains less. Another defect may carry more.", "easiest_direction_less_the_perfect_crystal_eV": {"r²SCAN": -0.77, "HSE06": -0.89, "DD-PBE0": -0.81, "PBEsol": -0.62}, "agreement": "The methods agree on the sign. In r²SCAN, HSE06, DD-PBE0 and PBEsol that flux has a lower activation energy along the boundary. They span 0.27 eV, or 30% of the largest."}, "log10_rates": {"about": "The common logarithm of (kT/h) exp(−E/kT), per second, with that migration barrier as E. The prefactor is assumed, and entropies and correlation are left out, so it may be off by a few powers of ten. It's for a defect that is already there.", "at_400_C": {"easiest direction": {"r²SCAN": -7.8, "HSE06": -9.0, "DD-PBE0": -7.2, "PBEsol": -4.8, "spread": 4.2}, "perfect crystal": {"r²SCAN": 9.3, "HSE06": 8.6, "DD-PBE0": 8.9, "PBEsol": 10.6, "spread": 2.0}}, "at_1000_C": {"easiest direction": {"r²SCAN": 2.3, "HSE06": 1.7, "DD-PBE0": 2.7, "PBEsol": 3.9, "spread": 2.2}, "perfect crystal": {"r²SCAN": 11.4, "HSE06": 11.0, "DD-PBE0": 11.2, "PBEsol": 12.1, "spread": 1.1}}}}, "structures": {"of": "Ge in place of Si, with one Si vacancy, at the boundary, relaxed in r²SCAN", "cell_A": [[12.5729, -5.8805, 0.0], [3.1432, 11.7609, 0.0], [0.0, 0.0, 30.6674]], "boundary_at_z_A": 15.33, "symbols": "Si Si Si Si Si Si Si Si Si Si Si Si Si Si Si Si Si Si Si Si Si Si Si Si Si Si Si Si Si Si Si Si Si Si Si Si Si Si Si Si Si Si Si Si Si Si Si Si Si Si Si Si Si Si Si Si Si Si Si Si Si Si Si Si Si Si Si Si Si Si Si Si Si Si Si Si Si Si Si Si Si Si Si Si Si Si Si Si Si Si Si Si Si Si Si Si Si Si Si Si Si Si Si Si Si Si Si Si Si Si Si Si Si Si Si Si Si Si Si Si Si Si Si Si Si Si Si Si Si Si Si Si Si Si Si Si Si Si Si Si Si Si Si Si Si Si Si Si Si Si Si Si Si Si Si Si Si Si Si Si Si Si Si Si Si Si Si Si Si Si Si Si Si Si Si Si Si Si Si Si Si Si Si Si Si Si Si Si Si Si Si Si Si Si Si Si Si Si Si Si Si Si Si Si Si Si Si Si Si Si Si Si Si Si Si Si Si Si Si Si Si Si Si Si Si Si Si Si Si Si Si Si Si Si Si Si Si Si Si Si Si Si Si Si Si Si Si Si Si Si Ge", "lowest_form_A": [[3.54, 4.11, 0.16], [2.74, 6.13, 0.96], [0.42, 6.31, 1.09], [0.44, 2.55, 1.24], [-0.37, 8.4, 1.69], [2.58, 3.0, 29.02], [0.3, 2.9, 29.39], [0.38, 6.83, 29.52], [2.65, 7.54, 29.79], [2.7, 9.84, 30.5], [12.96, 4.11, 0.16], [12.17, 6.13, 0.96], [9.85, 6.31, 1.09], [9.87, 2.55, 1.24], [9.06, 8.4, 1.69], [12.01, 3.0, 29.02], [9.72, 2.9, 29.39], [9.81, 6.83, 29.52], [12.08, 7.54, 29.79], [12.13, 9.84, 30.5], [9.82, 9.99, 0.16], [9.02, 12.01, 0.96], [6.7, 12.19, 1.09], [6.73, 8.43, 1.24], [5.92, 14.28, 1.69], [8.86, 8.88, 29.02], [6.58, 8.78, 29.39], [6.67, 12.71, 29.52], [8.94, 13.42, 29.79], [8.99, 15.72, 30.5], [3.5, 10.38, 2.05], [-0.45, 4.5, 2.22], [-0.33, 0.8, 2.74], [3.63, 6.69, 3.0], [2.75, 8.79, 3.63], [0.4, 8.82, 3.82], [0.4, 4.99, 4.4], [2.77, 5.05, 4.46], [0.41, 1.21, 5.01], [-0.38, 7.08, 5.18], [3.55, 9.22, 5.8], [-0.37, 3.29, 5.84], [2.76, 11.31, 6.53], [3.55, 5.45, 6.63], [2.76, 7.57, 7.29], [0.4, 7.52, 7.36], [0.4, 3.71, 8.03], [2.77, 3.75, 8.06], [-2.75, 5.79, 8.74], [-0.39, 5.8, 8.78], [-0.39, 2.03, 9.48], [3.54, 8.0, 9.46], [3.55, 4.18, 10.24], [2.73, 10.07, 10.26], [2.76, 6.33, 10.9], [0.41, 6.22, 10.95], [0.37, 2.45, 11.65], [-0.43, 4.54, 12.37], [3.5, 10.54, 12.48], [3.44, 6.85, 13.09], [-0.35, 0.87, 13.27], [-0.47, 8.3, 11.56], [2.74, 4.93, 14.18], [0.49, 4.22, 14.48], [0.5, 1.93, 15.21], [-0.47, 7.58, 15.54], [0.44, 5.61, 16.31], [2.76, 5.46, 16.42], [2.69, 9.24, 16.55], [3.56, 3.38, 17.03], [-0.34, 1.41, 17.39], [3.62, 7.29, 17.51], [3.46, 10.98, 18.06], [-0.49, 5.08, 18.33], [0.41, 2.99, 18.97], [2.76, 2.95, 19.15], [2.76, 6.8, 19.67], [0.38, 6.81, 19.68], [2.72, 10.56, 20.32], [3.57, 4.71, 20.45], [-0.41, 2.55, 21.12], [3.51, 8.47, 21.12], [0.37, 0.46, 21.85], [-0.4, 6.36, 21.86], [0.4, 4.24, 22.56], [2.76, 4.27, 22.63], [2.73, 8.04, 23.31], [0.37, 8.02, 23.34], [5.88, 5.93, 24.04], [3.52, 5.96, 24.08], [3.52, 9.72, 24.76], [-0.4, 3.79, 24.74], [-0.41, 7.58, 25.52], [0.38, 1.71, 25.57], [0.35, 5.44, 26.23], [2.71, 5.53, 26.26], [3.51, 3.43, 26.92], [2.74, 9.31, 26.94], [3.56, 7.23, 27.68], [-0.4, 1.28, 27.8], [-0.44, 4.96, 28.41], [3.48, 10.91, 28.5], [12.93, 10.37, 2.06], [8.98, 4.5, 2.21], [9.11, 0.8, 2.74], [13.06, 6.69, 3.0], [12.18, 8.78, 3.66], [9.83, 8.81, 3.82], [9.83, 4.98, 4.38], [12.2, 5.05, 4.46], [9.85, 1.2, 5.01], [9.05, 7.07, 5.18], [12.98, 9.18, 5.86], [9.06, 3.29, 5.82], [12.19, 11.29, 6.53], [12.97, 5.45, 6.63], [12.19, 7.53, 7.41], [9.84, 7.5, 7.36], [9.83, 3.7, 8.01], [12.18, 3.76, 8.07], [6.7, 5.82, 8.77], [9.07, 5.79, 8.8], [8.99, 2.0, 9.4], [12.97, 7.91, 9.64], [12.94, 4.19, 10.27], [12.17, 10.03, 10.28], [12.22, 6.25, 11.24], [9.87, 6.2, 11.0], [9.04, 8.31, 11.6], [9.75, 2.4, 11.55], [9.06, 4.49, 12.4], [12.96, 10.47, 12.49], [13.02, 6.69, 13.6], [9.06, 0.81, 13.17], [10.01, 8.79, 13.67], [12.29, 8.89, 14.13], [12.6, 3.03, 13.74], [10.25, 3.97, 14.37], [9.8, 1.8, 15.21], [9.05, 7.6, 15.41], [10.07, 5.6, 16.02], [12.41, 5.68, 15.85], [12.13, 9.26, 16.59], [12.93, 3.51, 16.8], [9.03, 1.36, 17.42], [13.04, 7.27, 17.45], [12.9, 10.97, 18.1], [9.1, 5.08, 18.13], [9.84, 2.99, 18.91], [12.18, 3.06, 18.99], [12.19, 6.78, 19.63], [9.83, 6.7, 19.71], [12.15, 10.55, 20.34], [12.95, 4.7, 20.45], [9.02, 2.56, 21.09], [12.95, 8.46, 21.1], [9.81, 0.47, 21.83], [9.03, 6.3, 21.88], [9.81, 4.2, 22.6], [12.16, 4.25, 22.63], [12.16, 8.04, 23.29], [9.81, 8.0, 23.33], [15.3, 5.94, 24.06], [12.94, 5.95, 24.07], [12.95, 9.72, 24.74], [9.02, 3.77, 24.77], [9.02, 7.56, 25.52], [9.81, 1.7, 25.58], [9.78, 5.43, 26.23], [12.14, 5.53, 26.26], [12.94, 3.43, 26.92], [12.17, 9.31, 26.92], [12.99, 7.23, 27.68], [9.03, 1.27, 27.81], [8.99, 4.96, 28.41], [12.92, 10.91, 28.5], [9.79, 16.26, 2.05], [5.83, 10.38, 2.21], [5.96, 6.68, 2.75], [9.92, 12.58, 3.0], [9.03, 14.67, 3.62], [6.68, 14.7, 3.82], [6.69, 10.86, 4.38], [9.06, 10.92, 4.45], [6.71, 7.09, 5.02], [5.89, 12.96, 5.16], [9.84, 15.1, 5.8], [5.92, 9.18, 5.82], [9.06, 17.19, 6.55], [9.83, 11.33, 6.62], [9.02, 13.44, 7.28], [6.67, 13.39, 7.34], [6.69, 9.6, 8.01], [9.05, 9.62, 8.04], [3.53, 11.71, 8.74], [5.9, 11.68, 8.77], [5.9, 7.92, 9.45], [9.79, 13.86, 9.45], [9.82, 10.05, 10.22], [9.06, 15.94, 10.31], [9.05, 12.2, 10.91], [6.68, 12.1, 10.95], [5.89, 14.2, 11.61], [6.66, 8.33, 11.63], [5.83, 10.4, 12.37], [9.85, 16.39, 12.56], [9.85, 12.68, 13.08], [5.85, 6.77, 13.2], [6.85, 14.65, 13.69], [9.13, 14.73, 14.07], [9.03, 10.82, 14.18], [6.77, 10.11, 14.46], [6.73, 7.81, 15.16], [5.94, 13.55, 15.51], [6.7, 11.51, 16.3], [9.02, 11.3, 16.42], [9.03, 15.09, 16.56], [9.8, 9.18, 16.99], [5.95, 7.27, 17.36], [9.86, 13.12, 17.56], [9.87, 16.86, 17.98], [5.78, 10.95, 18.32], [6.68, 8.85, 18.95], [9.03, 8.81, 19.13], [9.01, 12.65, 19.72], [6.64, 12.59, 19.78], [9.07, 16.44, 20.27], [9.81, 10.56, 20.48], [5.87, 8.42, 21.11], [9.8, 14.35, 21.12], [6.68, 6.33, 21.82], [5.87, 12.19, 21.94], [6.66, 10.07, 22.6], [9.02, 10.12, 22.65], [9.02, 13.93, 23.31], [6.66, 13.9, 23.35], [12.17, 11.82, 24.04], [9.8, 11.83, 24.07], [9.8, 15.6, 24.76], [5.88, 9.65, 24.77], [5.88, 13.46, 25.53], [6.67, 7.57, 25.58], [6.64, 11.31, 26.23], [9.0, 11.41, 26.25], [9.8, 9.3, 26.91], [9.02, 15.19, 26.93], [9.85, 13.11, 27.68], [5.89, 7.15, 27.81], [5.84, 10.84, 28.41], [9.77, 16.79, 28.51], [2.52, 8.98, 14.03]], "top_of_the_easiest_route_A": [[3.54, 4.11, 0.16], [2.74, 6.13, 0.96], [0.42, 6.31, 1.09], [0.44, 2.55, 1.24], [-0.37, 8.4, 1.69], [2.58, 3.0, 29.02], [0.3, 2.9, 29.39], [0.38, 6.83, 29.52], [2.65, 7.54, 29.79], [2.7, 9.84, 30.5], [12.96, 4.11, 0.16], [12.17, 6.13, 0.96], [9.85, 6.31, 1.09], [9.87, 2.55, 1.24], [9.06, 8.4, 1.69], [12.01, 3.0, 29.02], [9.72, 2.9, 29.39], [9.81, 6.83, 29.52], [12.08, 7.54, 29.79], [12.13, 9.84, 30.5], [9.82, 9.99, 0.16], [9.02, 12.01, 0.96], [6.7, 12.19, 1.09], [6.73, 8.43, 1.24], [5.92, 14.28, 1.69], [8.86, 8.88, 29.02], [6.58, 8.78, 29.39], [6.67, 12.71, 29.52], [8.94, 13.42, 29.79], [8.99, 15.72, 30.5], [3.5, 10.39, 2.04], [-0.45, 4.5, 2.21], [-0.32, 0.8, 2.74], [3.64, 6.7, 3.0], [2.76, 8.8, 3.62], [0.41, 8.82, 3.81], [0.41, 4.99, 4.38], [2.78, 5.06, 4.46], [0.43, 1.22, 5.01], [-0.37, 7.09, 5.16], [3.57, 9.23, 5.79], [-0.35, 3.3, 5.82], [2.78, 11.32, 6.53], [3.56, 5.47, 6.62], [2.78, 7.58, 7.29], [0.42, 7.52, 7.33], [0.43, 3.73, 8.01], [2.79, 3.77, 8.05], [-2.72, 5.82, 8.73], [-0.36, 5.82, 8.76], [-0.37, 2.06, 9.45], [3.56, 8.01, 9.46], [3.58, 4.2, 10.23], [2.77, 10.09, 10.29], [2.81, 6.35, 10.92], [0.45, 6.23, 10.93], [-0.38, 8.3, 11.62], [0.41, 2.48, 11.62], [-0.42, 4.56, 12.35], [3.52, 10.55, 12.53], [3.63, 6.84, 13.08], [-0.35, 0.94, 13.24], [2.92, 8.86, 14.14], [0.36, 4.54, 14.53], [0.36, 2.12, 15.22], [0.69, 9.01, 13.57], [0.0, 6.35, 16.12], [2.46, 5.59, 16.48], [2.77, 9.2, 16.62], [3.42, 3.49, 17.0], [-0.39, 1.42, 17.38], [3.64, 7.23, 17.56], [3.46, 11.0, 18.07], [-0.5, 5.22, 18.17], [0.37, 3.08, 18.87], [2.71, 2.96, 19.12], [2.74, 6.78, 19.71], [0.37, 6.7, 19.78], [2.71, 10.55, 20.32], [3.52, 4.68, 20.49], [-0.43, 2.59, 21.06], [3.5, 8.47, 21.14], [0.36, 0.48, 21.81], [-0.42, 6.29, 21.94], [0.37, 4.19, 22.61], [2.73, 4.24, 22.66], [2.72, 8.04, 23.32], [0.36, 7.99, 23.35], [5.86, 5.92, 24.06], [3.5, 5.95, 24.09], [3.51, 9.73, 24.75], [-0.42, 3.76, 24.78], [-0.42, 7.56, 25.54], [0.38, 1.69, 25.58], [0.34, 5.42, 26.24], [2.7, 5.53, 26.26], [3.51, 3.42, 26.92], [2.73, 9.31, 26.93], [3.55, 7.23, 27.68], [-0.41, 1.27, 27.81], [-0.44, 4.96, 28.42], [3.48, 10.91, 28.51], [12.94, 10.38, 2.04], [8.98, 4.5, 2.22], [9.11, 0.8, 2.74], [13.07, 6.7, 3.0], [12.19, 8.79, 3.62], [9.84, 8.82, 3.82], [9.84, 4.99, 4.38], [12.21, 5.05, 4.46], [9.86, 1.22, 5.0], [9.06, 7.08, 5.17], [13.0, 9.22, 5.79], [9.07, 3.3, 5.82], [12.21, 11.32, 6.52], [12.99, 5.46, 6.62], [12.2, 7.57, 7.28], [9.84, 7.51, 7.35], [9.85, 3.72, 8.01], [12.2, 3.75, 8.05], [6.71, 5.83, 8.74], [9.07, 5.8, 8.79], [9.06, 2.03, 9.44], [12.98, 8.0, 9.45], [12.99, 4.21, 10.24], [12.18, 10.06, 10.25], [12.21, 6.34, 10.92], [9.86, 6.2, 10.98], [9.07, 8.32, 11.59], [9.82, 2.41, 11.63], [9.06, 4.47, 12.43], [12.96, 10.5, 12.46], [13.02, 6.87, 13.07], [9.08, 0.83, 13.23], [9.99, 8.75, 13.69], [12.27, 8.89, 14.06], [12.2, 5.02, 14.2], [10.05, 3.99, 14.51], [10.22, 1.6, 15.2], [9.09, 7.56, 15.48], [9.91, 5.49, 16.27], [12.24, 5.23, 16.46], [12.12, 9.15, 16.58], [13.03, 2.99, 16.88], [9.07, 1.32, 17.32], [13.0, 7.16, 17.54], [12.88, 10.92, 18.08], [8.96, 5.0, 18.32], [9.84, 2.9, 18.92], [12.2, 2.9, 19.07], [12.15, 6.75, 19.71], [9.78, 6.68, 19.77], [12.13, 10.53, 20.34], [12.94, 4.66, 20.44], [9.02, 2.51, 21.1], [12.93, 8.45, 21.14], [9.79, 0.42, 21.85], [9.0, 6.28, 21.93], [9.8, 4.17, 22.6], [12.15, 4.22, 22.63], [12.14, 8.02, 23.32], [9.79, 7.99, 23.35], [15.29, 5.94, 24.03], [12.93, 5.93, 24.06], [12.94, 9.7, 24.76], [9.01, 3.75, 24.77], [9.01, 7.56, 25.53], [9.8, 1.68, 25.58], [9.78, 5.42, 26.23], [12.14, 5.52, 26.25], [12.94, 3.42, 26.92], [12.16, 9.3, 26.94], [12.98, 7.22, 27.68], [9.02, 1.27, 27.82], [8.99, 4.96, 28.41], [12.91, 10.9, 28.51], [9.79, 16.26, 2.04], [5.84, 10.38, 2.21], [5.97, 6.68, 2.74], [9.93, 12.58, 2.99], [9.04, 14.67, 3.62], [6.69, 14.71, 3.82], [6.7, 10.87, 4.38], [9.07, 10.93, 4.45], [6.72, 7.1, 5.01], [5.92, 12.96, 5.17], [9.85, 15.1, 5.8], [5.93, 9.18, 5.81], [9.07, 17.2, 6.53], [9.85, 11.34, 6.61], [9.06, 13.45, 7.29], [6.71, 13.4, 7.34], [6.71, 9.61, 8.0], [9.06, 9.64, 8.03], [3.56, 11.73, 8.74], [5.92, 11.7, 8.77], [5.92, 7.93, 9.44], [9.84, 13.87, 9.47], [9.84, 10.07, 10.21], [9.08, 15.95, 10.28], [9.07, 12.21, 10.93], [6.71, 12.12, 10.96], [5.91, 14.23, 11.61], [6.7, 8.33, 11.61], [5.86, 10.4, 12.38], [9.86, 16.35, 12.53], [9.86, 12.68, 13.11], [5.98, 6.73, 13.19], [6.79, 14.66, 13.72], [9.09, 14.74, 14.08], [9.04, 10.8, 14.19], [6.78, 10.09, 14.48], [6.77, 7.77, 15.18], [5.82, 13.6, 15.53], [6.65, 11.54, 16.28], [8.98, 11.31, 16.42], [8.93, 15.11, 16.57], [9.78, 9.19, 17.01], [5.96, 7.22, 17.38], [9.87, 13.14, 17.51], [9.78, 16.81, 18.07], [5.79, 10.94, 18.32], [6.67, 8.84, 18.95], [9.02, 8.79, 19.14], [9.02, 12.65, 19.68], [6.64, 12.61, 19.75], [9.0, 16.41, 20.33], [9.79, 10.55, 20.47], [5.86, 8.41, 21.12], [9.8, 14.32, 21.12], [6.65, 6.32, 21.84], [5.86, 12.19, 21.92], [6.65, 10.07, 22.6], [9.01, 10.12, 22.65], [9.01, 13.91, 23.31], [6.65, 13.88, 23.35], [12.15, 11.8, 24.06], [9.79, 11.82, 24.08], [9.8, 15.59, 24.76], [5.86, 9.64, 24.77], [5.87, 13.44, 25.53], [6.66, 7.57, 25.58], [6.63, 11.3, 26.24], [8.99, 11.4, 26.26], [9.79, 9.3, 26.92], [9.02, 15.18, 26.94], [9.84, 13.1, 27.68], [5.88, 7.15, 27.81], [5.84, 10.84, 28.42], [9.77, 16.78, 28.5], [2.72, 5.01, 14.23]]}, "run_times": ["search for forms and paths on the learned potential PET-MAD, 2 runs (215 to 251 atoms): 3 to 7,775 s each on 16 vCPUs (AMD EPYC, Intel Xeon).", "r²SCAN relaxations of forms, paths and saddles in the DFT code, 54 runs (215 to 251 atoms): 188 to 5,291 s each on 8 vCPUs (AMD EPYC, Intel Xeon).", "search for forms and paths on the learned potential PET-MAD, 14 runs (215 to 251 atoms): 5 to 2,050 s each on 8 vCPUs (AMD EPYC, Intel Xeon).", "r²SCAN single point, with a search for lower electronic states, in the DFT code, 14 runs (215 to 252 atoms): 14 to 30 s each on one H200.", "r²SCAN single point, with a search for lower electronic states, in the DFT code, 5 runs (215 to 251 atoms): 15 to 79 s each on one H100.", "HSE06 stresses of the perfect crystal, for its lattice, in the DFT code (2 atoms): 7 s on 16 vCPUs (AMD EPYC).", "HSE06 single point, with a search for lower electronic states, in the DFT code, 6 runs (215 to 252 atoms): 26 to 36 s each on one H200.", "r²SCAN electronic permittivity of the perfect crystal (2 atoms): 3 s on 16 vCPUs (AMD EPYC).", "DD-PBE0 stresses of the perfect crystal, for its lattice, in the DFT code (2 atoms): 12 s on 16 vCPUs (AMD EPYC).", "DD-PBE0 single point, with a search for lower electronic states, in the DFT code, 6 runs (215 to 251 atoms): 23 to 45 s each on one H200.", "PBEsol stresses of the perfect crystal, for its lattice, in the DFT code (2 atoms): 3 s on 16 vCPUs (AMD EPYC).", "PBEsol single point, with a search for lower electronic states, in the DFT code, in which at least one calculation stopped for want of memory, 3 runs: 352 to 509 s each on 8 vCPUs (AMD EPYC, Intel Xeon).", "PBEsol single point, with a search for lower electronic states, in the DFT code, 3 runs (251 atoms): 13 to 16 s each on one H200.", "PBEsol single point, with a search for lower electronic states, in the DFT code, 5 runs (215 to 252 atoms): 182 to 564 s each on 8 vCPUs (AMD EPYC, Intel Xeon).", "DD-PBE0 single point, with a search for lower electronic states, in the DFT code, 2 runs (215 to 252 atoms): 29 to 65 s each on one H100.", "r²SCAN band edges of the perfect crystal (2 atoms): 3 s on 16 vCPUs (AMD EPYC).", "HSE06 band edges of the perfect crystal (2 atoms): 5 s on 16 vCPUs (AMD EPYC).", "DD-PBE0 band edges of the perfect crystal (2 atoms): 5 s on 16 vCPUs (AMD EPYC).", "PBEsol band edges of the perfect crystal (2 atoms): 3 s on 16 vCPUs (AMD EPYC).", "r²SCAN relaxations of forms, paths and saddles in the DFT code (215 atoms): 4,975 s on 32 vCPUs (Intel Xeon).", "HSE06 single point, with a search for lower electronic states, in the DFT code, 2 runs (215 to 216 atoms): 27 to 71 s each on one H100."]}